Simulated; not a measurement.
{"series": "Adsorption of N2H4 on bixbyite Y₂O₃(111)", "what_changes": "how the surface is ended", "about": "These values are gathered from the members' own records, and the series may have further members that aren't given here. A pair of members is compared in the methods that have both. The methods disagree on it if two put it in opposite orders, each by more than any stated margin, and it's otherwise too close to tell if one is within that margin. Signs are counted likewise. A percentage is null where the mean size is within the margin. Agreement between methods doesn't show that they're right.", "quantities": [{"quantity": "adsorption energy, in eV", "methods_and_checks": ["Plane-wave PAW DFT, with one adsorbate in a periodic slab's cell. A learned potential proposed the poses, r²SCAN+rVV10 relaxed the best, and the other functionals took its lowest structure, which they relaxed again on metals and left as it was elsewhere, so another form may be lower in them. Each value is for the lowest structure found in which the adsorbate stays whole, counted from the clean slab and the free adsorbate, and is negative for binding. A member that reacted in every start, or in effect in its lowest structure, is missing. Reactions weren't searched for and no barrier was calculated, so a member with no remark on a lower product may be only metastable too. Members can also differ in their cell, as each one's coverage shows, and unlike surfaces in their slab's thickness and in how fully they're ended."], "members": [{"member": "bare bixbyite Y₂O₃(111)", "note": "0.5 per nm²; N bonded to the surface's Y at 2.65 Å, hydrogen-bonded", "r²SCAN+rVV10": -1.52, "rev-vdW-DF2": -1.4, "RPBE-D3": -1.3, "HSE06-D3": -1.49, "ωB97M-V": -1.54}, {"member": "fluorinated bixbyite Y₂O₃(111), with 3.1 bridging F per nm²", "note": "0.5 per nm²; N bonded to the surface's Y at 2.63 Å; its class is unchecked against measurements", "r²SCAN+rVV10": -1.42, "rev-vdW-DF2": -1.31, "RPBE-D3": -1.29, "HSE06-D3": -1.42, "ωB97M-V": -1.44}, {"member": "hydroxylated bixbyite Y₂O₃(111), with 3.1 bridging OH per nm²", "note": "0.5 per nm²; N bonded to the surface's Y at 2.65 Å, hydrogen-bonded; its class is unchecked against measurements", "r²SCAN+rVV10": -1.28, "rev-vdW-DF2": -1.17, "RPBE-D3": -1.13, "HSE06-D3": -1.3, "ωB97M-V": -1.27}], "agreement": {"margin": 0.05, "all methods": {"on_each_member's_sign": {"agree": 3, "disagree": 0}, "on_each_pair's_order": {"agree": 2, "disagree": 0, "too_close_to_tell": 1}}, "rev-vdW-DF2 against r²SCAN+rVV10": {"on_each_member's_sign": {"agree": 3, "disagree": 0}, "on_each_pair's_order": {"agree": 3, "disagree": 0}, "mean_difference": 0.113, "mean_absolute_difference_as_percent_of_the_mean_size": 8.1, "mean_absolute_difference_in_changes_between_members_as_percent_of_their_mean_size": 4.2}, "RPBE-D3 against r²SCAN+rVV10": {"on_each_member's_sign": {"agree": 3, "disagree": 0}, "on_each_pair's_order": {"agree": 2, "disagree": 0, "too_close_to_tell": 1}, "mean_difference": 0.167, "mean_absolute_difference_as_percent_of_the_mean_size": 11.8, "mean_absolute_difference_in_changes_between_members_as_percent_of_their_mean_size": 37.5}, "HSE06-D3 against r²SCAN+rVV10": {"on_each_member's_sign": {"agree": 3, "disagree": 0}, "on_each_pair's_order": {"agree": 3, "disagree": 0}, "mean_difference": 0.00333, "mean_absolute_difference_as_percent_of_the_mean_size": 1.2, "mean_absolute_difference_in_changes_between_members_as_percent_of_their_mean_size": 20.8}, "ωB97M-V against r²SCAN+rVV10": {"on_each_member's_sign": {"agree": 3, "disagree": 0}, "on_each_pair's_order": {"agree": 3, "disagree": 0}, "mean_difference": -0.01, "mean_absolute_difference_as_percent_of_the_mean_size": 1.2, "mean_absolute_difference_in_changes_between_members_as_percent_of_their_mean_size": 12.5}}}]}